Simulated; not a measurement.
{"series": "Pairs of an interstitial H with a defect on a site of La in hexagonal La2O3, at the charge +1", "what_changes": "the partner", "about": "These values are gathered from the members' own records, and the series may have further members that aren't given here. A pair of members is compared in the methods that have both. The methods disagree on it if two put it in opposite orders, each by more than any stated margin, and it's otherwise too close to tell if one is within that margin. Signs are counted likewise. A percentage is null where the mean size is within the margin. Agreement between methods doesn't show that they're right.", "quantities": [{"quantity": "the relaxation volume with the Fermi level tied to the conduction band's edge, in Å³", "methods_and_checks": ["Plane-wave PAW DFT, from supercells' stresses, with each method on its own lattice. Against measurements, and as a share of their mean size, HSE06 missed the volumes of 12 dopants in Si, Ge, GaAs and diamond by 20% on average, the pressure shifts of 16 levels in Si, Ge, GaAs and InP by 19%, and the traceless dipoles of 6 defects in Si and diamond by 26%, with every clear sign right. Most of those levels' shifts are largely the band's own. No other host was checked, and so no oxide or nitride."], "members": [{"member": "Al on a site of La", "HSE06": 0.1, "DD-r²SCAN": -1.2, "r²SCAN": -1.1}, {"member": "Y on a site of La", "HSE06": 0.1, "DD-r²SCAN": -0.9, "r²SCAN": -0.7}], "agreement": {"margin": 0.7, "all methods": {"on_each_member's_sign": {"agree": 0, "disagree": 0, "too_close_to_tell": 2}, "on_each_pair's_order": {"agree": 0, "disagree": 0, "too_close_to_tell": 1}}, "DD-r²SCAN against HSE06": {"on_each_member's_sign": {"agree": 0, "disagree": 0, "too_close_to_tell": 2}, "on_each_pair's_order": {"agree": 0, "disagree": 0, "too_close_to_tell": 1}, "mean_difference": -1.15, "mean_absolute_difference_as_percent_of_the_mean_size": null, "mean_absolute_difference_in_changes_between_members_as_percent_of_their_mean_size": null}, "r²SCAN against HSE06": {"on_each_member's_sign": {"agree": 0, "disagree": 0, "too_close_to_tell": 2}, "on_each_pair's_order": {"agree": 0, "disagree": 0, "too_close_to_tell": 1}, "mean_difference": -1.0, "mean_absolute_difference_as_percent_of_the_mean_size": null, "mean_absolute_difference_in_changes_between_members_as_percent_of_their_mean_size": null}}}]}